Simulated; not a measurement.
{"material": "Fm-3m Cu(110) on F-43m InAs(110)", "family": "metals on semiconductors and insulators", "design": {"substrate": "InAs", "film": "Cu", "fit": 1}, "method": "One abrupt interface between two stoichiometric slabs in vacuum, at 0 K, with the film strained to the substrate. Indices are on the axes of each space group's standard setting. Each crystal was relaxed beforehand in r²SCAN+rVV10 in VASP. The learned potential PET-MAD ranked its faces and endings, and with D3 chose the arrangement, and but for magnetic metals and some other magnets set the film's thinning and inner displacements and each slab's far face, which DFT holds as they are. r²SCAN+rVV10 in our DFT code (PAW, 480 eV, dipole correction) relaxed up to 6 Å on each side of the interface, and the same atoms of each slab alone, for up to three pairs of endings. The values are those of the pair with the highest work of separation less the cost of its two cuts, which is the potential's less what the bare slabs gain in DFT. Band edges are those of the unstrained bulk crystals in HSE06, plus any spin–orbit shift from r²SCAN in VASP, lined up by the atoms' potentials in each slab's middle, and followed to the interface along any field there.", "check_against_measurements": {"summary": "The barriers were compared with published measurements on 249 pairs, whatever face was measured and with a pair's two barriers related by its measured gap, and were 0.45 eV off for electrons and 0.53 for holes (root mean square), with the largest misses on wide gaps. Their differences between two substrates under one metal beat predicting none, though for electrons only narrowly without the gaps of over 5 eV, but those between two metals on one substrate didn't: they were 0.44 eV off against 0.38, though 70% of those measured at 0.2 eV or more had the right sign. The works were compared with those of 62 pairs, mostly from liquid drops on ceramics or glass and then raised by 28% (the median by which the solid metals' calculated surface energies exceed their liquids' measured surface tensions), and were 0.76 J/m² too high on average, most of all on nitrides, SiC and diamond, and their differences were worse than predicting none (1.04 against 0.54 J/m²). The dipole is unchecked. Where two metals' barriers were calculated to differ by 0.65 eV or more, the measured difference was typically a third of that, so a ranking of metals is the calculation's, and may not hold in real contacts. The 25 electron barriers that were calculated at 0.6 eV or less, with 1.5 eV or more for holes, were 0.5 eV too low on average. About a fifth of the library was added after this comparison: most of its magnets, ordered alloys and semimetals, every crystal of over 24 atoms, and those with Pr, Nd or a noble gas. Eleven electron barriers with those metals, seven of them Cr's, were then 0.77 eV off, or 0.43 without Cr on BN, which was 2.2 eV too low. Three more were stopped unfinished.", "properties": {"electron barrier": {"bar": "missed, with an error in a change of substrate of 0.63 eV, against a bar of 0.40 and 1.31 for predicting no change", "least_change_taken_as_resolved": "0.65 eV"}, "hole barrier": {"bar": "missed, with an error in a change of substrate of 0.80 eV, against a bar of 0.40 and 1.71 for predicting no change", "least_change_taken_as_resolved": "0.8 eV"}}, "failed": {"a barrier's change between two metals on one substrate": "an error of 0.44 eV, against a bar of 0.40 and 0.38 for predicting no change", "work of separation": "an error in a change of 1.04 J/m², against a bar of 0.45 and 0.54 for predicting no change"}}, "known_limit": "Against measurements of liquid metals on crystals with a gap, this method's works of separation did worse than predicting no change. They are those of ideal, clean faces, and can be many times the measured ones, above all on diamond, SiC and nitrides. Our DFT code often warns that a k-mesh, which is shifted off Γ, lacks the crystal's symmetry. For 107 bulk crystals with that warning, the HSE06 gaps were within 0.1 eV of VASP's. Its effect on the slabs is untested.", "warnings": ["Nothing tests how far the two crystals would react in time, or whether this interface could be grown. Other faces, endings or oxygen contents can give very different values."], "caution": "Some of these results are doubtful; see the notes after them.", "substrate": {"formula": "InAs", "space_group": "F-43m", "lattice_lengths_A": [6.088, 6.088, 6.088], "face": "(110)", "cells_in_the_ending": 1, "outer_planes_before_relaxing": "InAs, InAs at 2.2 Å", "on_the_relaxed_bare_face": "each element's outermost atom lies at a depth of 0.0 Å for As and 0.7 Å for In", "hse06_gap_eV": 0.29, "r2scan_rvv10_gap_without_spin_orbit_coupling_eV": 0.12, "spin_orbit_coupling_included": true, "bare_ionisation_energy_eV": 5.13, "bare_electron_affinity_eV": 4.84}, "film": {"formula": "Cu", "space_group": "Fm-3m", "lattice_lengths_A": [3.569, 3.569, 3.569], "face": "(110)", "cells_in_the_ending": 1, "outer_planes_before_relaxing": "Cu, Cu at 1.3 Å, Cu at 2.5 Å", "note": "The lattice lengths are the unstrained crystal's, and the bare levels the strained film's.", "bare_work_function_eV": 4.58}, "fit": "3 cells of Cu(110) on 1 of InAs(110), with [1-1-2] along [1-10], in 26.2 Å² and 52 atoms; the film is strained by −1.5% and −1.5% in the plane and +1.5% along its normal", "values": {"electron_barrier_eV": -0.48, "hole_barrier_eV": 0.77, "work_of_separation_J_per_m2": 1.93, "shortest_distance_across_A": 2.45, "interface_dipole_eV": 0.22}, "standard_errors": {"electron_barrier_eV": 0.48, "hole_barrier_eV": 0.48, "interface_dipole_eV": 0.48}, "definitions": {"electron_barrier_eV": "The substrate's conduction edge less the Fermi level.", "hole_barrier_eV": "The Fermi level less the substrate's valence edge.", "work_of_separation_J_per_m2": "The energy to part the interface into two relaxed slabs, with the film still strained.", "shortest_distance_across_A": "The shortest distance between an atom of the substrate and one of the film.", "interface_dipole_eV": "How far joining raises the film's levels against the substrate's, from where a common vacuum level puts them.", "standard_errors": "Rough allowances for tied endings, a field in a slab, charge in r²SCAN's bands or a semimetal's gap on the k-mesh. They aren't statistical, and leave out the method's own error."}, "search": ["the learned potential PET-MAD, with D3's dispersion, relaxed 32 placings, and has a work of separation of 2.11 J/m² for this one", "InAs ends, before relaxing and in one cell of its face, in InAs, InAs at 2.2 Å"], "other_endings": [], "bonding": "shortest distance across 2.45 Å (Cu–As, the film's atom first); contacts within 1.17 times their covalent radii and 0.7 Å of both atoms' shortest: Cu–As 19.1 per nm² at 2.45–2.69 Å, Cu–In 19.1 per nm² at 2.60–2.81 Å", "structure": {"cell_A": [[4.305, 0.0, 0.0], [0.0, 6.088, 0.0], [0.0, 0.0, 48.0]], "symbols": "In As In As In As In As In As In As In As In As In As In As In As Cu Cu Cu Cu Cu Cu Cu Cu Cu Cu Cu Cu Cu Cu Cu Cu Cu Cu Cu Cu Cu Cu Cu Cu Cu Cu Cu Cu Cu Cu", "substrate_atoms": 22, "positions_from_the_learned_potential_A": [[0.0, 0.43, 7.39], [2.16, 1.72, 6.66], [2.16, 3.03, 8.97], [0.01, 4.55, 9.09], [0.0, 0.02, 11.25], [2.16, 1.55, 11.19], [2.15, 3.04, 13.36], [0.0, 4.57, 13.36], [4.3, 6.09, 15.52], [2.15, 1.52, 15.52], [2.15, 3.04, 17.67], [4.3, 4.57, 17.67], [0.0, 0.0, 19.82], [2.15, 1.52, 19.82], [2.15, 3.04, 21.97], [0.0, 4.57, 21.97], [4.3, 0.03, 24.07], [2.15, 1.52, 24.15], [2.13, 3.04, 26.27], [4.28, 4.55, 26.19], [0.28, 5.65, 28.5], [1.86, 1.87, 28.68], [1.82, 1.76, 41.34], [3.97, 1.76, 40.17], [1.82, 1.77, 38.87], [3.97, 1.76, 37.62], [1.82, 1.76, 36.36], [3.97, 1.76, 35.09], [1.83, 1.76, 33.84], [3.98, 1.76, 32.55], [1.82, 1.78, 31.33], [3.96, 1.79, 29.95], [3.26, 3.79, 41.34], [1.1, 3.79, 40.17], [3.26, 3.8, 38.87], [1.1, 3.79, 37.62], [3.26, 3.79, 36.36], [1.1, 3.79, 35.1], [3.26, 3.79, 33.83], [1.11, 3.8, 32.59], [3.28, 3.81, 31.3], [1.16, 3.76, 30.07], [0.39, 5.82, 41.34], [2.54, 5.82, 40.17], [0.39, 5.82, 38.87], [2.54, 5.82, 37.62], [0.39, 5.82, 36.36], [2.54, 5.82, 35.1], [0.38, 5.83, 33.84], [2.53, 5.82, 32.58], [0.37, 5.8, 31.3], [2.5, 5.84, 30.05]], "relaxed_positions_A": [[0.0, 0.43, 7.39], [2.16, 1.72, 6.66], [2.16, 3.03, 8.97], [0.01, 4.55, 9.09], [0.0, 0.02, 11.25], [2.16, 1.55, 11.19], [2.15, 3.04, 13.36], [0.0, 4.57, 13.36], [4.3, 6.09, 15.52], [2.15, 1.52, 15.52], [2.15, 3.04, 17.67], [4.3, 4.57, 17.67], [0.0, 0.0, 19.82], [2.15, 1.52, 19.82], [2.15, 3.04, 21.97], [0.0, 4.57, 21.97], [4.3, 0.03, 24.08], [2.15, 1.52, 24.13], [2.13, 3.03, 26.29], [4.28, 4.55, 26.19], [0.3, 5.63, 28.53], [1.83, 1.88, 28.69], [1.82, 1.77, 41.42], [3.98, 1.77, 40.25], [1.83, 1.77, 38.95], [3.98, 1.77, 37.69], [1.82, 1.77, 36.44], [3.98, 1.77, 35.16], [1.83, 1.77, 33.9], [3.98, 1.77, 32.58], [1.82, 1.78, 31.38], [3.94, 1.81, 29.97], [3.26, 3.8, 41.42], [1.11, 3.8, 40.25], [3.26, 3.8, 38.95], [1.11, 3.8, 37.69], [3.26, 3.8, 36.44], [1.11, 3.8, 35.16], [3.26, 3.79, 33.89], [1.12, 3.8, 32.65], [3.28, 3.81, 31.34], [1.17, 3.76, 30.11], [0.39, 5.83, 41.42], [2.54, 5.83, 40.25], [0.39, 5.83, 38.95], [2.54, 5.83, 37.69], [0.39, 5.83, 36.44], [2.54, 5.82, 35.16], [0.38, 5.84, 33.89], [2.54, 5.83, 32.62], [0.38, 5.81, 31.33], [2.51, 5.84, 30.08]], "largest_force_eV_per_A": 0.008}, "notes_on_the_results": {"warnings": ["r²SCAN all but closes InAs's gap, so its edges are less sure.", "The Fermi level has reached r²SCAN's own conduction band, whose carriers hold it back, so the barriers are less sure. The edges are read just behind the relaxed atoms.", "A negative barrier's size isn't reliable, since the edges were corrected after the charge had settled, and the k-mesh misses the band's extremum. It means that there is little or no barrier, and that the other is about the gap."]}, "run_times": ["structure search with the learned potential PET-MAD and D3 (52 atoms): 132 s on 16 vCPUs (AMD EPYC).", "r²SCAN+rVV10 potentials and edges of a bulk crystal in our DFT code (2 atoms): 4 s on 16 vCPUs (AMD EPYC).", "HSE06 band edges of a bulk crystal in our DFT code (2 atoms): 6 s on 16 vCPUs (AMD EPYC).", "r²SCAN+rVV10 relaxation of a slab in our DFT code, 3 runs (22 to 52 atoms): 26 to 189 s each on 16 vCPUs (AMD EPYC).", "r²SCAN+rVV10 single point of a slab in our DFT code, 3 runs (22 to 52 atoms): 40 to 234 s each on 16 vCPUs (AMD EPYC, Intel Xeon)."]}